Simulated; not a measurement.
{"formula": "TiMoRe", "space_group": "Cmcm", "property": "orbital make-up of the electronic states", "method": {"name": "r²SCAN, with Löwdin's projections of the states", "program": "our DFT code", "known_error": "In our tests on 61 crystals, our DFT code and VASP agreed within 0.05 eV on a centre and 1 point on a share nine times in ten, but another choice of orbitals often changes a share by 10 to 60% of itself, and typically moves a centre by 0.1 eV, or by 0.3 for an early metal's d and 0.7 for a metal's p."}, "notes": ["Our DFT code projects the states on free atoms' orbitals, made orthogonal by Löwdin's method, and our own script averages over energy, so counts and shares are approximate.", "A shell's centre is the mean energy of the middle 80% of its filled states, over all its element's atoms, and its marks are the means around their 10% and 90% points. Its count includes its share of the bonds, so a formally empty shell has one too.", "Energies are from the Fermi level, and states are counted down to −12 eV, or −17 for Ti 3d and Mo 4d. A shell may have gaps between its marks, so its centre is a mean and needn't be a level. Weight in a distant band can pull a mark far out, and the centre too.", "Densities of states are of both spins, and are converged to about 5%, except beside narrow peaks and in dips. Those at the Fermi level are averaged over about 0.1 eV, so beside a steep edge they take in its tail.", "The rest of the states lies in shells that aren't named, such as most elements' outer s, or in no orbital, as between the atoms. Most metals' empty p shells aren't projected on, so their neighbours' counts and shares take in part of that weight.", "These states are calculated without spin–orbit coupling, which would split Re 5d."], "structure": {"cell": {"a": 3.117, "b": 13.436, "c": 4.372}, "sites": [["Ti", "4c", 0, 0.0798, 0.25], ["Mo", "4c", 0, 0.7546, 0.25], ["Re", "4c", 0, 0.414, 0.25]], "relaxed_in": "r²SCAN", "starting_structure": "a guess, made by putting other elements into another crystal's structure, and relaxing or resizing it with learned potentials"}, "values": {"filled_shells": {"Ti 3d": {"electrons_per_atom": 2.8, "centre_eV": -2.03, "lower_mark_eV": -4.2, "upper_mark_eV": -0.6}, "Mo 4d": {"electrons_per_atom": 5.2, "centre_eV": -2.71, "lower_mark_eV": -4.6, "upper_mark_eV": -0.9}, "Re 5d": {"electrons_per_atom": 6.0, "centre_eV": -2.48, "lower_mark_eV": -4.3, "upper_mark_eV": -0.9}}, "states_at_the_fermi_level_per_eV_per_atom": 0.42, "mean_states_per_eV_per_atom_in_ranges_from_the_fermi_level": {"−1.5 to 0 eV": 1.0, "−0.3 to 0 eV": 0.48, "0 to 0.3 eV": 0.38, "0 to 1.5 eV": 0.54}, "shares_at_the_fermi_level_percent": {"Mo 4d": 28, "Ti 3d": 26, "Re 5d": 22, "the rest": 24}, "states_at_the_fermi_level_per_eV_per_atom_of_its_element": {"Ti 3d": 0.32, "Mo 4d": 0.36, "Re 5d": 0.28}}, "ground_state": {"method": "r²SCAN", "program": "our DFT code", "energy_above_hull_meV_per_atom": 0, "magnetic_order": "none"}, "notes_on_the_results": {"notes": ["Within 1.5 eV of the Fermi level the density of states, per eV and atom and averaged over about 0.1 eV, is highest (1.66) at −1.15 eV. Within 1.5 eV of the Fermi level it is lowest (0.31) at +0.35 eV."]}, "run_times": {"this_property": ["Our DFT code, r²SCAN single point with density of states (6 atoms, 1,152 k-points, 7,260-point k-mesh for the density of states): 42 s on 16 vCPUs (Intel Xeon)."]}}